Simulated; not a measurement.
{"property": "segregation of a dopant, solute or vacancy to a planar fault", "host": "Ru", "host_structure": "hcp", "fault": "coherent twin boundary on (1 0 -1 2)", "guest": "interstitial B", "series": ["Interstitials at the coherent twin boundary on (1 0 -1 2) in hcp Ru"], "definition": "A segregation energy is that of the cell with the guest at a site, less that with it at the reference, 6.3 Å from the fault's middle. A negative one means that the fault binds the guest. The crystal is mirrored across the boundary.", "method": "r²SCAN, with plane waves and PAW, in a fixed periodic cell of 264 sites, in which the faults lie 17 Å apart and the guest 10.3 Å from its images. The learned potential PET-MAD, which knows no charge, relaxed 32 starts, in the empty spheres near the fault and far from it. r²SCAN relaxed every atom from 5 starts, among them the potential's lowest forms, keeping each start's symmetry. The plane waves faded out smoothly about a cutoff of 450 eV, with Gaussian smearing of 0.2 eV, and energies are taken to zero width. It was relaxed on 3×3×1 k-points, and its energy is on 6×6×2. The DFT code's search for lower electronic states ran on each final structure, on the coarser mesh, and included magnetic ones. PBEsol and RPBE repeated the main sites as single points on r²SCAN's structures, at 360 and 360 eV. The structures were scaled by 0.996 for PBEsol and 1.011 for RPBE, which brings the pure host to that functional's own volume. There is no spin–orbit coupling, and no vibration or temperature. Neighbours are listed out to 3.22 Å, or to 1.22 times the nearest one's distance if that is more.", "known_errors": "These segregation energies haven't been checked against measurements. Wider or longer cells, or denser k-meshes, moved the energies of ten substitutional solutes in nonmagnetic elemental metals by 0.005 eV (5%) on average, and at most by 0.02. Larger cells weren't tried in compounds. A search with three times the starts and no symmetry changed one of 13 cases drawn at random, none of them an interstitial, by over 0.01 eV. That was Ni in TiN, by 0.06, which can leave its site in several directions. A metal's expansion is an estimate, corrected by the finer mesh's stress and a guessed stiffness, and can differ by 0.05 Å from its relaxed structure's.", "doubts": ["Some of these results are doubtful; see the notes after them."], "segregation_energy_on_the_lowest_site_found_in_the_fault's_own_layers_eV": {"r2SCAN": -0.981, "PBEsol": -1.022, "RPBE": -0.887}, "agreement": "The methods agree on the sign. They span 0.135, or 14% of their mean size.", "sites": [{"height_ang": 0.0, "segregation_energy_eV": {"r2SCAN": -0.335}, "r2SCAN": {"neighbours_ang": "2 Ru at 1.997, 2 Ru at 2.030, 2 Ru at 2.098", "bader_charge_e": -0.11, "segregation_on_the_coarser_mesh_eV": -0.327}}, {"height_ang": -1.27, "segregation_energy_eV": {"r2SCAN": -0.981, "PBEsol": -1.022, "RPBE": -0.887}, "r2SCAN": {"neighbours_ang": "1 Ru at 2.026, 1 Ru at 2.033, 2 Ru at 2.066, 2 Ru at 2.191, 2 Ru at 3.194", "bader_charge_e": -0.1, "segregation_on_the_coarser_mesh_eV": -0.963}}, {"height_ang": 1.37, "segregation_energy_eV": {"r2SCAN": -0.136}, "r2SCAN": {"neighbours_ang": "1 Ru at 1.899, 1 Ru at 1.911, 2 Ru at 2.243, 2 Ru at 2.339, 1 Ru at 2.884, 2 Ru at 3.043, 2 Ru at 3.169", "bader_charge_e": 0.1, "segregation_on_the_coarser_mesh_eV": -0.103}}, {"height_ang": -6.34, "role": "the reference", "stands_at_eV": 0.0, "r2SCAN": {"neighbours_ang": "2 Ru at 2.017, 4 Ru at 2.023", "bader_charge_e": -0.13}}], "relaxation_volume_at_the_reference_from_the_cell's_pressure_r2SCAN_ang3": 8.5, "clean_fault_r2SCAN": {"energy_mJ_per_m2": 981, "expansion_along_the_normal_ang": 0.09, "volume_for_each_site_ang3": 13.57}, "perfect_crystal_r2SCAN": {"space_group": "P6_3/mmc (194)", "unstrained_cell_to_which_the_indices_refer": {"a_ang": 2.704, "b_ang": 2.704, "c_ang": 4.263, "alpha": 90.0, "beta": 90.0, "gamma": 120.0}, "bulk_modulus_at_fixed_shape_and_sites_GPa": 338}, "structures_r2SCAN": {"about": "The atoms are those nearest the guest, in Å from it, with z along the fault's normal.", "cell_ang": [[8.113, -6.333, 0.0], [8.113, 6.333, 0.0], [0.0, 0.0, 34.85]], "at_a_height_of_-1.27_ang": ["B 0.000 0.000 0.000", "Ru 0.000 1.878 -0.761", "Ru 0.000 -2.031 -0.071", "Ru -1.430 -0.007 1.491", "Ru 1.430 -0.007 1.491", "Ru -1.365 -0.280 -1.691", "Ru 1.365 -0.280 -1.691", "Ru -1.355 2.596 1.277", "Ru 1.355 2.596 1.277", "Ru -2.716 1.727 -0.690", "Ru 0.000 -1.972 2.636", "Ru 2.716 1.727 -0.690", "Ru -2.716 -1.919 -0.036", "Ru 2.716 -1.919 -0.036", "Ru 0.000 1.480 -3.306", "Ru 0.000 1.711 3.237", "Ru -1.361 -2.873 -2.191", "Ru 1.361 -2.873 -2.191", "Ru 0.000 -1.115 -3.779", "Ru -1.356 -3.777 1.275", "Ru 1.356 -3.777 1.275", "Ru -2.722 -1.949 2.608", "Ru 2.722 -1.949 2.608", "Ru 4.057 -0.025 1.264", "Ru -4.057 -0.025 1.264", "Ru -1.363 3.484 -2.216", "Ru 1.363 3.484 -2.216", "Ru 4.043 -0.289 -1.655", "Ru -4.043 -0.289 -1.655", "Ru -1.353 -0.299 4.206"], "at_the_reference": ["B 0.000 0.000 0.000", "Ru 0.000 1.991 -0.322", "Ru 0.000 -1.997 0.285", "Ru -1.444 -0.146 -1.409", "Ru -1.446 0.139 1.408", "Ru 1.444 -0.146 -1.409", "Ru 1.446 0.139 1.408", "Ru 2.729 1.884 -0.287", "Ru -2.729 1.884 -0.287", "Ru 2.729 -1.895 0.257", "Ru -2.729 -1.895 0.257", "Ru 0.000 -1.626 2.926", "Ru 0.000 1.597 -2.948", "Ru -1.360 2.746 1.820", "Ru 1.360 2.746 1.820", "Ru -1.364 -2.746 -1.857", "Ru 1.364 -2.746 -1.857", "Ru 0.000 0.971 3.462", "Ru 0.000 -1.002 -3.458", "Ru -1.351 -3.610 1.817", "Ru 1.351 -3.610 1.817", "Ru 4.056 0.139 1.328", "Ru -4.056 0.139 1.328", "Ru 4.059 -0.142 -1.331", "Ru -4.059 -0.142 -1.331", "Ru -1.351 3.609 -1.852", "Ru 1.351 3.609 -1.852", "Ru 2.709 -1.614 2.894", "Ru -2.709 -1.614 2.894", "Ru 2.709 1.583 -2.919"]}, "notes_on_the_results": {"doubts": ["From 1 of the 5 starts whole atomic planes slid, which moved or undid the fault. This cell's dense sheet of guests can bring that about, but a lone guest couldn't, so what slid is left out."]}, "run_times": ["r²SCAN relaxation of the perfect crystal, in the DFT code (2 atoms): 19 s on 8 vCPUs (AMD EPYC).", "a search of a boundary's structures on the learned potential PET-MAD (44 atoms): 78 s on 16 vCPUs (AMD EPYC).", "r²SCAN relaxation of a fault, with single points of it and of the perfect crystal, in the DFT code (44 atoms): 1,285 s on 16 vCPUs (AMD EPYC).", "a search of a guest's sites and forms on the learned potential PET-MAD (264 atoms): 427 s on 16 vCPUs (AMD EPYC).", "r²SCAN runs of the wide cell without a guest, in the DFT code, 2 runs (264 atoms): 813 to 1,197 s each on 16 vCPUs (AMD EPYC, Intel Xeon).", "r²SCAN relaxation and single point of a guest at one site, in the DFT code, 5 runs (265 atoms): 170 to 194 s each on one H200.", "PBEsol search for the perfect crystal's volume, in the DFT code (2 atoms): 7 s on 8 vCPUs (AMD EPYC).", "PBEsol single points on r²SCAN's structures, in the DFT code, 2 runs (265 atoms): 2,005 to 2,538 s each on 32 vCPUs (AMD EPYC).", "RPBE search for the perfect crystal's volume, in the DFT code (2 atoms): 9 s on 8 vCPUs (AMD EPYC).", "RPBE single points on r²SCAN's structures, in the DFT code, 2 runs (265 atoms): 1,490 to 2,177 s each on 32 vCPUs (AMD EPYC)."]}